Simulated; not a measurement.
{"series": "Adsorption of CO on fluorinated SiO₂", "what_changes": "its form and face", "about": "These values are gathered from the members' own records, and the series may have further members that aren't given here. A pair of members is compared in the methods that have both. The methods disagree on it if two put it in opposite orders, each by more than any stated margin, and it's otherwise too close to tell if one is within that margin. Signs are counted likewise. A percentage is null where the mean size is within the margin. Agreement between methods doesn't show that they're right.", "quantities": [{"quantity": "adsorption energy, in eV", "methods_and_checks": ["Plane-wave PAW DFT, with one adsorbate in a periodic slab's cell. A learned potential proposed the poses, r²SCAN+rVV10 relaxed the best, and the other functionals took its lowest structure, which they relaxed again on metals and left as it was elsewhere, so another form may be lower in them. Each value is for the lowest structure found in which the adsorbate stays whole, counted from the clean slab and the free adsorbate, and is negative for binding. A member that reacted in every start, or in effect in its lowest structure, is missing. Reactions weren't searched for and no barrier was calculated, so a member with no remark on a lower product may be only metastable too. Members can also differ in their cell, as each one's coverage shows, and unlike surfaces in their slab's thickness and in how fully they're ended."], "members": [{"member": "α-quartz SiO₂(0001) with 9.7 F per nm²", "note": "0.7 per nm²; no bond to the surface; its class is unchecked against measurements", "r²SCAN+rVV10": -0.15, "rev-vdW-DF2": -0.11, "RPBE-D3": -0.12, "HSE06-D3": -0.15, "ωB97M-V": -0.14}, {"member": "α-cristobalite SiO₂(101) with 4.9 F per nm²", "note": "0.6 per nm²; no bond to the surface; its class is unchecked against measurements", "r²SCAN+rVV10": -0.16, "rev-vdW-DF2": -0.14, "RPBE-D3": -0.15, "HSE06-D3": -0.17, "ωB97M-V": -0.16}, {"member": "amorphous SiO₂ with 4.1 F per nm²", "note": "0.7 per nm²; no bond to the surface, reaching below the outermost atoms; counted from a metastable form of the clean slab; its class is unchecked against measurements", "r²SCAN+rVV10": -0.2, "rev-vdW-DF2": -0.18, "RPBE-D3": -0.18, "HSE06-D3": -0.24, "ωB97M-V": -0.21}], "agreement": {"margin": 0.05, "all methods": {"on_each_member's_sign": {"agree": 3, "disagree": 0}, "on_each_pair's_order": {"agree": 0, "disagree": 0, "too_close_to_tell": 3}}, "rev-vdW-DF2 against r²SCAN+rVV10": {"on_each_member's_sign": {"agree": 3, "disagree": 0}, "on_each_pair's_order": {"agree": 0, "disagree": 0, "too_close_to_tell": 3}, "mean_difference": 0.0267, "mean_absolute_difference_as_percent_of_the_mean_size": 15.7, "mean_absolute_difference_in_changes_between_members_as_percent_of_their_mean_size": null}, "RPBE-D3 against r²SCAN+rVV10": {"on_each_member's_sign": {"agree": 3, "disagree": 0}, "on_each_pair's_order": {"agree": 0, "disagree": 0, "too_close_to_tell": 3}, "mean_difference": 0.02, "mean_absolute_difference_as_percent_of_the_mean_size": 11.8, "mean_absolute_difference_in_changes_between_members_as_percent_of_their_mean_size": null}, "HSE06-D3 against r²SCAN+rVV10": {"on_each_member's_sign": {"agree": 3, "disagree": 0}, "on_each_pair's_order": {"agree": 0, "disagree": 0, "too_close_to_tell": 3}, "mean_difference": -0.0167, "mean_absolute_difference_as_percent_of_the_mean_size": 9.8, "mean_absolute_difference_in_changes_between_members_as_percent_of_their_mean_size": null}, "ωB97M-V against r²SCAN+rVV10": {"on_each_member's_sign": {"agree": 3, "disagree": 0}, "on_each_pair's_order": {"agree": 0, "disagree": 0, "too_close_to_tell": 3}, "mean_difference": 0.0, "mean_absolute_difference_as_percent_of_the_mean_size": 3.9, "mean_absolute_difference_in_changes_between_members_as_percent_of_their_mean_size": null}}}]}